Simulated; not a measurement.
{"series": "Adsorption of the methylaluminium chlorides on TiN(111), with a full layer of NH in the places of the next N", "what_changes": "the number of Cl", "about": "These values are gathered from the members' own records, and the series may have further members that aren't given here. A pair of members is compared in the methods that have both. The methods disagree on it if two put it in opposite orders, each by more than any stated margin, and it's otherwise too close to tell if one is within that margin. Signs are counted likewise. A percentage is null where the mean size is within the margin. Agreement between methods doesn't show that they're right.", "quantities": [{"quantity": "adsorption energy, in eV", "methods_and_checks": ["Plane-wave PAW DFT, with one adsorbate in a periodic slab's cell. A learned potential proposed the poses, r²SCAN+rVV10 relaxed the best, and the other functionals took its lowest structure, which they relaxed again on metals and left as it was elsewhere, so another form may be lower in them. Each value is for the lowest structure found in which the adsorbate stays whole, counted from the clean slab and the free adsorbate, and is negative for binding. A member that reacted in every start, or in effect in its lowest structure, is missing. Reactions weren't searched for and no barrier was calculated, so a member with no remark on a lower product may be only metastable too. Members can also differ in their cell, as each one's coverage shows, and unlike surfaces in their slab's thickness and in how fully they're ended."], "members": [{"member": "AlMe3", "note": "1.1 per nm²; Al bonded to the surface's N at 2.04 Å; counted from the monomer, though its vapour can be largely dimers; its class is unchecked against measurements", "r²SCAN+rVV10": -1.0, "rev-vdW-DF2": -0.8, "vdW-DF2": -0.47}, {"member": "AlMe2Cl", "note": "1.1 per nm²; Al bonded to the surface's N at 1.93 Å, hydrogen-bonded, with 1 N–H bond of the slab opened; counted from the monomer, though its vapour can be largely dimers; its class is unchecked against measurements", "r²SCAN+rVV10": -1.5, "rev-vdW-DF2": -1.28, "vdW-DF2": -0.93}, {"member": "AlMeCl2", "note": "1.1 per nm²; Al bonded to the surface's N at 1.93 Å, hydrogen-bonded; counted from the monomer, though its vapour can be largely dimers; its class is unchecked against measurements", "r²SCAN+rVV10": -1.69, "rev-vdW-DF2": -1.48, "vdW-DF2": -1.11}, {"member": "AlCl3", "note": "1.1 per nm²; Al bonded to the surface's N at 1.86 Å, hydrogen-bonded, with 1 N–H bond of the slab opened; counted from the monomer, though its vapour can be largely dimers; its class is unchecked against measurements", "r²SCAN+rVV10": -2.37, "rev-vdW-DF2": -2.15, "vdW-DF2": -1.74}], "agreement": {"margin": 0.05, "all methods": {"on_each_member's_sign": {"agree": 4, "disagree": 0}, "on_each_pair's_order": {"agree": 6, "disagree": 0}}, "rev-vdW-DF2 against r²SCAN+rVV10": {"on_each_member's_sign": {"agree": 4, "disagree": 0}, "on_each_pair's_order": {"agree": 6, "disagree": 0}, "mean_difference": 0.213, "mean_absolute_difference_as_percent_of_the_mean_size": 13.0, "mean_absolute_difference_in_changes_between_members_as_percent_of_their_mean_size": 1.6}, "vdW-DF2 against r²SCAN+rVV10": {"on_each_member's_sign": {"agree": 4, "disagree": 0}, "on_each_pair's_order": {"agree": 6, "disagree": 0}, "mean_difference": 0.578, "mean_absolute_difference_as_percent_of_the_mean_size": 35.2, "mean_absolute_difference_in_changes_between_members_as_percent_of_their_mean_size": 7.2}}}]}